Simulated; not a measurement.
{"property": "local vibrational modes of a defect", "host": "polar orthorhombic HfO₂", "formula": "HfO2", "defect": "Si on a site of Hf paired with Zr on a site of Hf", "symbol": "Si_Hf–Zr_Hf", "charge": "0", "space_group_of_the_host": "Pca2_1", "series": ["Local modes of Si on a site of Hf paired with another defect, in polar orthorhombic HfO₂", "Local modes of Si_Hf–Zr_Hf in polar orthorhombic HfO₂, by charge", "Local modes of Si_Hf–Zr_Hf(0) across hosts"], "method": "Every value is calculated by DFT, and not measured, in the plane-wave PAW program VASP 6.6.1, and is in the meta-GGA r²SCAN unless it's under another method's name. The cell has 96 sites, on the lattice of r²SCAN in our DFT code, with one mean-value k-point, a cutoff of 500 eV and the PAW files Hf_sv_GW, O_GW_new, Si and Zr_sv_GW. Each run began with a rough one in PBEsol. The form and spin that it starts from were the lowest at this charge in HSE06, in a search of many sites, shapes and spins in our DFT code, on an earlier build, in which this charge is stable for some Fermi levels. That leaves out states whose carrier spreads into the host's bands. Such a search misses a lower form in about 4% of cases. r²SCAN relaxed that start, and moved the light atom (Si#1) by ±0.02 Å along three axes. The other force constants began as the perfect supercell's in r²SCAN, with guessed springs for new bonds. Those that a local mode needs were then calculated, by further moves along it, until at least 95% of it lay along calculated moves. That analysis is by our own code. To compare methods, the screened hybrid HSE06 and the GGAs PBEsol and RPBE were each set to relax the defect in that cell, and to move one light atom there along its stiffest axis. All keep that one lattice. Each method's own would change its values. There is no dispersion term, spin–orbit coupling, temperature or zero-point expansion of the lattice.", "lab_check": "For modes of heavier atoms, r²SCAN passed a check against 45 measured lines in semiconductors, with none in an oxide. It found no mode for one. Its harmonic values of the rest were 2.0% off on average and 9% at worst, and its changes between defects in one host were 8% off, with the right sign in 269 of the 270 that were over 3%. HSE06 was about 2% off, and PBEsol and RPBE 3 to 4% too low. Over both H and heavier atoms, 45 isotope shifts were 4.6% off. Most of the measured lines were read in abstracts, reviews and tables, and no mode in a gap of the host's bands was among them.", "known_error": "In 95 defects in oxides, nitrides and other crystals with wide gaps, a cell of about twice this size changed local modes by 0.5% on average and 2.6% at most, but for one that relaxed otherwise. A 2×2×2 k-mesh changed those of about 120 defects by 0.2% on average and 3% at most. Harder PAW files at 950 eV changed 115 defects' modes by 0.5% on average and 7% at most. Moving every atom changed three defects' by at most 0.2%. A mode near a band's edge can count as local in one cell and not in another, and one can be missed if it's weakly localised, above all in a gap, or if it lies mostly on a displaced neighbour. Under 1,000 cm⁻¹ HSE06's values, which come from its forces, are now and then rough. ", "definitions": "A local mode here lies outside the perfect crystal's phonon bands (over 1% above their top, or in a gap and 2.5% clear of them), and has at least 30% of its kinetic energy on the light atoms and their neighbours. The defect's other atoms may have modes of their own, which are given apart, and only where they were calculated and lie over 2% above the bands. The point group is that of the atoms within about 3 Å of the defect, to 0.05 Å. Modes that it makes degenerate are given as one, at their mean, since the cell's shape and its k-points can split them, and can lower the point group too. Wavenumbers are harmonic unless they're called anharmonic, and are for each element's commonest isotope. Whether a mode shows in infrared absorption or Raman scattering isn't calculated. A light atom's force constants and own wavenumbers are with every other atom held, along its three principal axes, and aren't lines of a spectrum. Its quartiles are those of the wavenumbers among which its kinetic energy along that axis is shared once all atoms move. Inside the host's bands these are rough, since they rest mostly on the perfect crystal's force constants, and are no sharp lines. A small v is a vacancy.", "notes": ["PBEsol has no values, as by our test it relaxed to another structure, or put the unpaired electrons elsewhere.", "RPBE has no values, as by our test it relaxed to another structure, or put the unpaired electrons elsewhere."], "structure_in_r²SCAN": {"shape": "One Si lies on a 7-fold site of Hf, with 6 O at 1.73 to 2.24 Å. One Zr lies on a 7-fold site of Hf, with 7 O at 2.01 to 2.33 Å. Those two atoms are 3.67 Å apart.", "point_group": "C1", "atoms_Å": {"Si#1": "0.000 0.000 0.000", "O#2": "-0.959 1.226 -0.756", "O#3": "0.371 0.789 1.552", "O#4": "0.493 -1.204 -1.253", "O#5": "1.531 0.800 -0.682", "O#6": "-1.288 -1.047 0.873", "Zr#7": "-2.764 2.416 -0.087"}, "largest_force_left_eV/Å": 0.01}, "electrons_in_r²SCAN": {"net_spin_μB": 0, "least_gap_within_one_spin_at_the_k_point_eV": 4.9, "energies_of_other_net_spins_above_it_unrelaxed_eV": {"2 μB": 4.96}}, "top_of_the_host's_phonon_bands_in_r²SCAN": "786 cm⁻¹, from the force constants of a perfect cell of 144 sites. Those lack the long-range field of the longest longitudinal optical waves, which may lie higher, or in a gap. Without that field a gap among the optical bands can also close, and a mode in it then isn't listed.", "local_modes": "In r²SCAN none was found about Si#1, whose motion is shared among the host's own modes, or only weakly localised.", "light_atoms_in_r²SCAN": [{"atom": "Si#1", "neighbours_Å": {"O#2": 1.73, "O#3": 1.781, "O#4": 1.806, "O#5": 1.857, "O#6": 1.875}, "principal_axes": [{"axis": "-0.02 0.56 0.83", "force_constant_eV/Å²": 25.2, "own_wavenumber_cm⁻¹": 495, "quartiles_cm⁻¹": [370, 490, 550]}, {"axis": "-0.65 0.62 -0.43", "force_constant_eV/Å²": 21.8, "own_wavenumber_cm⁻¹": 460, "quartiles_cm⁻¹": [240, 410, 560]}, {"axis": "0.76 0.55 -0.35", "force_constant_eV/Å²": 15.8, "own_wavenumber_cm⁻¹": 392, "quartiles_cm⁻¹": [300, 350, 430]}]}], "own_wavenumber_of_Si#1_along_its_stiffest_axis": {"by_method_cm⁻¹": {"r²SCAN": 495, "HSE06": 511}, "methods'_range_as_%_of_their_mean": 3.3}, "bonds_by_method_Å": {"mean from Si#1 to O#2 and O#3": {"r²SCAN": 1.755, "HSE06": 1.747}}, "host_crystal": {"primitive_cell_Å": ["0.0000 5.0301 0.0000", "0.0000 0.0000 5.0588", "5.2461 0.0000 0.0000"], "supercell_matrices": {"96 sites": [[0, 0, 2], [1, 2, 0], [-2, 0, 1]]}}, "run_times": ["r²SCAN relaxation, force constants and local modes, in VASP, in the small cell (96 atoms): 3,311 s on 16 vCPUs (Intel Xeon).", "HSE06 relaxation and displacements, in VASP, in the small cell (96 atoms): 8,535 s on 32 vCPUs (AMD EPYC).", "PBEsol relaxation and displacements, in VASP, in the small cell (96 atoms): 1,310 s on 16 vCPUs (Intel Xeon).", "RPBE relaxation and displacements, in VASP, in the small cell (96 atoms): 1,481 s on 16 vCPUs (AMD EPYC).", "r²SCAN single point at another spin, in VASP, in the small cell (96 atoms): 306 s on 32 vCPUs (Intel Xeon)."]}